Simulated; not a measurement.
{"material": "R3m GeTe(11-20) on R-3m RbErO₂(10-14)", "family": "junctions of semiconductors and insulators", "design": {"substrate": "RbErO2", "film": "GeTe", "fit": 1}, "method": "One abrupt interface between two stoichiometric slabs in vacuum, at 0 K, with the film strained to the substrate. Indices are on the axes of each space group's standard setting. Each crystal was relaxed beforehand in r²SCAN+rVV10 in VASP. The learned potential PET-MAD ranked its faces and endings, and with D3 chose the arrangement, and but for magnetic metals and some other magnets set the film's thinning and inner displacements and each slab's far face, which DFT holds as they are. r²SCAN+rVV10 in our DFT code (PAW, 480 eV, dipole correction) relaxed up to 6 Å on each side of the interface, and the same atoms of each slab alone, for up to three pairs of endings. The values are those of the pair with the highest work of separation less the cost of its two cuts, which is the potential's. Band edges are those of the unstrained bulk crystals in HSE06, plus any spin–orbit shift, lined up by the atoms' potentials in each slab's middle, and followed to the interface along any field there. The spin–orbit shifts of GeTe are HSE06's own, on that build. They're how far the whole zone's edges move, against the mean potential, when the coupling is turned on. The spin–orbit shifts of RbErO₂ are from r²SCAN in VASP.", "check_against_measurements": {"summary": "The valence offsets were compared with published measurements on 103 pairs, whatever face was measured, and the conduction offsets on 40, many of them derived from measured gaps. They were 0.91 and 0.93 eV off (root mean square). Half of the valence offsets were within 0.38 eV, but 19 missed by over 1 eV, and the worst by 3.9 eV. Sorted afterwards, those with a face that is said to be made neutral by a partly filled plane, or with a warning of a field, did no better than predicting no change, and those with a gap of over 6 eV were about 1.2 eV off. The work and the dipole are unchecked. About a fifth of the library was added after this comparison: most of its magnets, ordered alloys and semimetals, every crystal of over 24 atoms, and those with Pr, Nd or a noble gas.", "properties": {"valence offset": {"bar": "missed, with a mean error in a change of 0.92 eV, against a bar of 0.35 and 1.76 for predicting no change", "least_change_taken_as_resolved": "0.95 eV"}, "conduction offset": {"bar": "missed, with a mean error in a change of 0.70 eV, against a bar of 0.35 and 1.42 for predicting no change", "least_change_taken_as_resolved": "0.95 eV"}}}, "known_limit": "Where our DFT code holds a lanthanide's 4f shell in the core, it uses pslibrary's PAW files with an added f projector. That projector was set by agreement with VASP, so a repeat in VASP isn't wholly independent. Our DFT code often warns that a k-mesh, which is shifted off Γ, lacks the crystal's symmetry. For 107 bulk crystals with that warning, the HSE06 gaps were within 0.1 eV of VASP's. Its effect on the slabs is untested.", "warnings": ["The 4f electrons of Er are held in the core, as for a trivalent atom, by pslibrary's PAW files with an added f projector that was set by agreement with VASP.", "Nothing tests how far the two crystals would react in time, or whether this interface could be grown. Other faces, endings or oxygen contents can give very different values."], "caution": "Some of these results are doubtful; see the notes after them.", "substrate": {"formula": "RbErO2", "space_group": "R-3m", "lattice_lengths_A": [3.425, 3.425, 19.4], "face": "(10-14)", "cells_in_the_ending": 1, "outer_planes_before_relaxing": "RbErO, O at 0.5 Å, RbErO at 2.7 Å", "on_the_relaxed_bare_face": "each element's outermost atom lies at a depth of 0.0 Å for Rb, 0.3 Å for O and 0.5 Å for Er", "hse06_gap_eV": 5.09, "r2scan_rvv10_gap_without_spin_orbit_coupling_eV": 4.09, "spin_orbit_coupling_included": true, "bare_ionisation_energy_eV": 4.72, "bare_electron_affinity_eV": -0.37}, "film": {"formula": "GeTe", "space_group": "R3m", "lattice_lengths_A": [4.177, 4.177, 10.751], "face": "(11-20)", "cells_in_the_ending": 1, "outer_planes_before_relaxing": "GeTe, GeTe at 2.1 Å", "on_the_relaxed_bare_face": "each element's outermost atom lies at a depth of 0.0 Å for Te and 0.2 Å for Ge", "note": "The lattice lengths are the unstrained crystal's, and the bare levels the strained film's.", "hse06_gap_eV": 0.6, "r2scan_rvv10_gap_without_spin_orbit_coupling_eV": 0.55, "spin_orbit_coupling_included": true, "bare_ionisation_energy_eV": 4.67, "bare_electron_affinity_eV": 4.07}, "fit": "3 cells of GeTe(11-20) on 3 of RbErO₂(10-14), with [1-102] along [20-2-1], in 77.9 Å² and 162 atoms; the film is strained by +1.7% and −1.5% in the plane and +0.5% along its normal", "values": {"valence_offset_eV": 2.34, "conduction_offset_eV": -2.15, "work_of_separation_J_per_m2": 0.57, "shortest_distance_across_A": 1.8, "interface_dipole_eV": 2.29, "alignment": "straddling (type I), with the lower conduction edge in GeTe and the higher valence edge in GeTe"}, "standard_errors": {}, "definitions": {"valence_offset_eV": "The film's valence edge less the substrate's.", "conduction_offset_eV": "The film's conduction edge less the substrate's.", "work_of_separation_J_per_m2": "The energy to part the interface into two relaxed slabs, with the film still strained.", "shortest_distance_across_A": "The shortest distance between an atom of the substrate and one of the film.", "interface_dipole_eV": "How far joining raises the film's levels against the substrate's, from where a common vacuum level puts them."}, "search": ["the learned potential PET-MAD, with D3's dispersion, relaxed 32 placings, and has a work of separation of 0.65 J/m² for this one", "RbErO₂ ends, before relaxing and in one cell of its face, in RbErO, O at 0.5 Å, RbErO at 2.7 Å", "GeTe ends, before relaxing and in one cell of its face, in GeTe, GeTe at 2.1 Å", "the potential has no spin, and was given Y in place of Er"], "other_endings": [], "bonding": "shortest distance across 1.80 Å (Ge–O, the film's atom first); contacts within 1.17 times their covalent radii and 0.7 Å of both atoms' shortest: Ge–O 1.3 per nm² at 1.80 Å, Ge–Er 1.3 per nm² at 3.37 Å, Te–Rb 5.1 per nm² at 3.37–4.05 Å, Ge–Rb 2.6 per nm² at 3.46–3.71 Å, Te–Er 2.6 per nm² at 3.54–3.69 Å", "structure": {"cell_A": [[0.0, 7.58, 0.0], [-10.274, 0.0, 0.0], [0.0, 0.0, 56.0]], "symbols": "O Rb Er O O Rb Er O O Rb Er O O Rb Er O O Rb Er O O Rb Er O O Rb Er O O Rb Er O O Rb Er O O Rb Er O O Rb Er O O Rb Er O O Rb Er O O Rb Er O O Rb Er O O Rb Er O O Rb Er O O Rb Er O O Rb Er O O Rb Er O O Rb Er O O Rb Er O O Rb Er O O Rb Er O Ge Te Ge Te Ge Te Ge Te Ge Te Ge Te Ge Te Ge Te Ge Te Ge Te Ge Te Ge Te Ge Te Ge Te Ge Te Ge Te Ge Te Ge Te Ge Te Ge Te Ge Te Ge Te Ge Te Ge Te Ge Te Ge Te Ge Te Ge Te Ge Te Ge Te Ge Te Ge Te Ge Te", "substrate_atoms": 96, "positions_from_the_learned_potential_A": [[-6.85, 6.59, 6.94], [-5.13, 4.24, 6.64], [-5.14, 0.4, 7.21], [-3.43, 1.97, 7.32], [-5.14, 0.58, 9.4], [-6.85, 5.8, 9.6], [-6.85, 2.12, 9.6], [-5.14, 3.58, 9.89], [-6.85, 2.15, 11.95], [-5.14, 7.42, 12.2], [-5.14, 3.63, 12.2], [-3.42, 5.11, 12.46], [-5.14, 3.7, 14.48], [-6.85, 1.39, 14.73], [-6.85, 5.18, 14.73], [-5.14, 6.66, 14.99], [-6.85, 5.25, 17.01], [-5.14, 2.94, 17.27], [-5.14, 6.73, 17.27], [-3.42, 0.63, 17.52], [-5.14, 6.8, 19.54], [-6.85, 4.49, 19.8], [-6.85, 0.7, 19.8], [-5.14, 2.18, 20.05], [-6.84, 0.75, 22.09], [-5.18, 6.11, 22.57], [-5.15, 2.22, 22.4], [-3.45, 3.76, 22.64], [-5.12, 2.35, 24.65], [-6.91, 0.05, 25.73], [-6.93, 3.72, 24.93], [-5.09, 5.24, 25.59], [-3.43, 6.59, 6.94], [-1.7, 4.24, 6.64], [-1.71, 0.4, 7.21], [-0.0, 1.97, 7.32], [-1.71, 0.58, 9.4], [-3.42, 5.8, 9.6], [-3.43, 2.12, 9.6], [-1.71, 3.58, 9.89], [-3.42, 2.15, 11.95], [-1.71, 7.42, 12.2], [-1.71, 3.63, 12.2], [-0.0, 5.11, 12.46], [-1.71, 3.7, 14.48], [-3.42, 1.39, 14.73], [-3.42, 5.18, 14.73], [-1.71, 6.66, 14.99], [-3.42, 5.25, 17.01], [-1.71, 2.94, 17.27], [-1.71, 6.73, 17.27], [-0.0, 0.63, 17.52], [-1.71, 6.8, 19.54], [-3.42, 4.49, 19.8], [-3.42, 0.7, 19.8], [-1.71, 2.18, 20.05], [-3.42, 0.75, 22.11], [-1.69, 6.07, 22.35], [-1.69, 2.22, 22.37], [-10.26, 3.74, 22.61], [-1.69, 2.35, 24.64], [-3.36, 0.1, 25.07], [-3.34, 3.79, 24.86], [-1.75, 5.29, 24.9], [-0.0, 6.59, 6.94], [-8.55, 4.24, 6.64], [-8.56, 0.4, 7.21], [-6.85, 1.97, 7.32], [-8.56, 0.58, 9.4], [-10.27, 5.8, 9.6], [-0.0, 2.12, 9.6], [-8.56, 3.58, 9.89], [-10.27, 2.15, 11.95], [-8.56, 7.42, 12.2], [-8.56, 3.63, 12.2], [-6.85, 5.11, 12.46], [-8.56, 3.7, 14.48], [-10.27, 1.39, 14.73], [-10.27, 5.18, 14.73], [-8.56, 6.66, 14.99], [-10.27, 5.25, 17.01], [-8.56, 2.94, 17.27], [-8.56, 6.73, 17.27], [-6.85, 0.63, 17.52], [-8.56, 6.8, 19.54], [-10.27, 4.49, 19.8], [-10.27, 0.7, 19.8], [-8.56, 2.18, 20.05], [-0.01, 0.76, 22.09], [-8.55, 6.11, 22.47], [-8.57, 2.2, 22.4], [-6.84, 3.74, 22.7], [-8.59, 2.31, 24.66], [-0.07, 0.09, 25.51], [-10.27, 3.93, 24.85], [-8.49, 5.25, 25.03], [-9.08, 0.17, 49.12], [-0.69, 4.93, 49.36], [-9.2, 3.89, 47.48], [-7.51, 6.21, 47.3], [-9.2, 0.3, 44.98], [-0.7, 4.98, 45.04], [-9.29, 4.06, 42.98], [-7.55, 6.25, 42.99], [-9.29, 0.27, 40.89], [-0.7, 4.98, 40.89], [-9.29, 4.06, 38.79], [-7.55, 6.25, 38.79], [-9.29, 0.27, 36.69], [-0.7, 4.98, 36.69], [-9.29, 4.06, 34.59], [-7.55, 6.25, 34.59], [-9.22, 0.24, 32.41], [-0.69, 5.02, 32.55], [-9.27, 4.07, 30.2], [-7.55, 6.33, 30.29], [-9.04, 0.35, 28.63], [-0.7, 5.03, 28.23], [-2.23, 2.69, 49.12], [-4.12, 7.46, 49.36], [-2.35, 6.42, 47.48], [-0.66, 1.16, 47.3], [-2.35, 2.82, 44.98], [-4.12, 7.5, 45.04], [-2.44, 6.58, 42.98], [-0.7, 1.19, 42.99], [-2.44, 2.79, 40.89], [-4.12, 7.51, 40.89], [-2.44, 6.58, 38.79], [-0.7, 1.19, 38.79], [-2.44, 2.79, 36.69], [-4.12, 7.51, 36.69], [-2.44, 6.58, 34.59], [-0.7, 1.19, 34.59], [-2.37, 2.83, 32.51], [-4.1, 7.55, 32.53], [-2.35, 6.57, 30.23], [-0.63, 1.26, 30.38], [-2.84, 3.35, 28.09], [-4.05, 0.04, 28.35], [-5.66, 5.22, 49.12], [-7.54, 2.4, 49.36], [-5.77, 1.36, 47.48], [-4.09, 3.68, 47.3], [-5.77, 5.35, 44.98], [-7.54, 2.45, 45.04], [-5.86, 1.53, 42.98], [-4.12, 3.72, 42.99], [-5.86, 5.32, 40.89], [-7.55, 2.46, 40.89], [-5.86, 1.53, 38.79], [-4.12, 3.72, 38.79], [-5.86, 5.32, 36.69], [-7.55, 2.46, 36.69], [-5.86, 1.53, 34.59], [-4.12, 3.72, 34.59], [-5.82, 5.41, 32.54], [-7.54, 2.46, 32.54], [-5.78, 1.47, 30.26], [-4.07, 3.74, 30.44], [-5.02, 5.1, 27.45], [-7.47, 2.6, 28.33]], "relaxed_positions_A": [[-6.85, 6.59, 6.94], [-5.13, 4.24, 6.64], [-5.14, 0.4, 7.21], [-3.43, 1.97, 7.32], [-5.14, 0.58, 9.4], [-6.85, 5.8, 9.6], [-6.85, 2.12, 9.6], [-5.14, 3.58, 9.89], [-6.85, 2.15, 11.95], [-5.14, 7.42, 12.2], [-5.14, 3.63, 12.2], [-3.42, 5.11, 12.46], [-5.14, 3.7, 14.48], [-6.85, 1.39, 14.73], [-6.85, 5.18, 14.73], [-5.14, 6.66, 14.99], [-6.85, 5.25, 17.01], [-5.14, 2.94, 17.27], [-5.14, 6.73, 17.27], [-3.42, 0.63, 17.52], [-5.14, 6.8, 19.54], [-6.85, 4.49, 19.8], [-6.85, 0.7, 19.8], [-5.14, 2.18, 20.05], [-6.85, 0.76, 22.07], [-5.18, 6.11, 22.43], [-5.15, 2.22, 22.33], [-3.44, 3.73, 22.58], [-5.14, 2.37, 24.56], [-6.91, 0.1, 25.5], [-6.96, 3.71, 24.79], [-5.1, 5.21, 25.55], [-3.43, 6.59, 6.94], [-1.7, 4.24, 6.64], [-1.71, 0.4, 7.21], [-0.0, 1.97, 7.32], [-1.71, 0.58, 9.4], [-3.42, 5.8, 9.6], [-3.43, 2.12, 9.6], [-1.71, 3.58, 9.89], [-3.42, 2.15, 11.95], [-1.71, 7.42, 12.2], [-1.71, 3.63, 12.2], [0.0, 5.11, 12.46], [-1.71, 3.7, 14.48], [-3.42, 1.39, 14.73], [-3.42, 5.18, 14.73], [-1.71, 6.66, 14.99], [-3.42, 5.25, 17.01], [-1.71, 2.94, 17.27], [-1.71, 6.73, 17.27], [0.0, 0.63, 17.52], [-1.71, 6.8, 19.54], [-3.42, 4.49, 19.8], [-3.42, 0.7, 19.8], [-1.71, 2.18, 20.05], [-3.43, 0.77, 22.08], [-1.69, 6.08, 22.29], [-1.69, 2.21, 22.3], [-10.27, 3.71, 22.57], [-1.71, 2.34, 24.57], [-3.38, 0.1, 24.93], [-3.33, 3.75, 24.72], [-1.76, 5.23, 24.82], [-0.0, 6.59, 6.94], [-8.55, 4.24, 6.64], [-8.56, 0.4, 7.21], [-6.85, 1.97, 7.32], [-8.56, 0.58, 9.4], [-10.27, 5.8, 9.6], [-0.0, 2.12, 9.6], [-8.56, 3.58, 9.89], [-10.27, 2.15, 11.95], [-8.56, 7.42, 12.2], [-8.56, 3.63, 12.2], [-6.85, 5.11, 12.46], [-8.56, 3.7, 14.48], [-10.27, 1.39, 14.73], [-10.27, 5.18, 14.73], [-8.56, 6.66, 14.99], [-10.27, 5.25, 17.01], [-8.56, 2.94, 17.27], [-8.56, 6.73, 17.27], [-6.85, 0.63, 17.52], [-8.56, 6.8, 19.54], [-10.27, 4.49, 19.8], [-10.27, 0.7, 19.8], [-8.56, 2.18, 20.05], [-0.01, 0.77, 22.06], [-8.57, 6.11, 22.38], [-8.58, 2.19, 22.33], [-6.86, 3.73, 22.63], [-8.59, 2.32, 24.58], [-0.08, 0.06, 25.37], [-10.28, 3.9, 24.74], [-8.52, 5.21, 24.94], [-8.99, 0.15, 48.99], [-0.6, 4.91, 49.23], [-9.11, 3.87, 47.35], [-7.43, 6.19, 47.17], [-9.11, 0.28, 44.84], [-0.61, 4.96, 44.9], [-9.2, 4.04, 42.85], [-7.46, 6.23, 42.86], [-9.2, 0.25, 40.75], [-0.61, 4.97, 40.76], [-9.2, 4.04, 38.65], [-7.46, 6.23, 38.66], [-9.2, 0.25, 36.55], [-0.61, 4.97, 36.56], [-9.2, 4.04, 34.45], [-7.46, 6.23, 34.46], [-9.17, 0.24, 32.37], [-0.6, 4.97, 32.39], [-9.24, 3.97, 30.09], [-7.4, 6.2, 30.07], [-9.01, 0.24, 28.56], [-0.7, 4.8, 28.09], [-2.14, 2.68, 48.99], [-4.03, 7.44, 49.23], [-2.26, 6.4, 47.35], [-0.58, 1.14, 47.17], [-2.26, 2.81, 44.84], [-4.03, 7.49, 44.9], [-2.35, 6.57, 42.85], [-0.61, 1.18, 42.86], [-2.35, 2.78, 40.75], [-4.04, 7.49, 40.76], [-2.35, 6.57, 38.65], [-0.61, 1.18, 38.66], [-2.35, 2.78, 36.55], [-4.04, 7.49, 36.56], [-2.35, 6.57, 34.45], [-0.61, 1.18, 34.46], [-2.26, 2.79, 32.44], [-4.04, 7.5, 32.38], [-2.34, 6.53, 30.21], [-0.57, 1.21, 30.31], [-2.93, 3.32, 28.04], [-3.95, 0.07, 28.25], [-5.57, 5.2, 48.99], [-7.45, 2.39, 49.23], [-5.68, 1.35, 47.35], [-4.0, 3.67, 47.17], [-5.69, 5.33, 44.84], [-7.46, 2.43, 44.9], [-5.77, 1.51, 42.85], [-4.04, 3.7, 42.86], [-5.77, 5.3, 40.75], [-7.46, 2.44, 40.76], [-5.77, 1.51, 38.65], [-4.04, 3.7, 38.66], [-5.77, 5.3, 36.55], [-7.46, 2.44, 36.56], [-5.77, 1.51, 34.45], [-4.04, 3.7, 34.46], [-5.79, 5.38, 32.4], [-7.48, 2.45, 32.41], [-5.79, 1.46, 30.2], [-4.02, 3.72, 30.41], [-4.95, 5.18, 27.34], [-7.46, 2.49, 28.24]], "largest_force_eV_per_A": 0.056}, "notes_on_the_results": {"warnings": ["The comparison with measurements had no search of the whole zone, and took every spin–orbit shift from r²SCAN, so it doesn't test how the edges of GeTe are found here."]}, "run_times": ["structure search with the learned potential PET-MAD and D3 (162 atoms): 249 s on 16 vCPUs (AMD EPYC).", "r²SCAN+rVV10 potentials and edges of a bulk crystal in our DFT code, 2 runs (2 to 4 atoms): 5 to 11 s each on 16 vCPUs (AMD EPYC).", "HSE06 band edges of a bulk crystal in our DFT code (4 atoms): 30 s on 16 vCPUs (Intel Xeon).", "HSE06 band edges of a bulk crystal in our DFT code (2 atoms): 11 s on 16 vCPUs (AMD EPYC).", "r²SCAN+rVV10 relaxation of a slab in our DFT code, 3 runs (66 to 162 atoms): 102 to 1,386 s each on 16 vCPUs (AMD EPYC, Intel Xeon).", "r²SCAN+rVV10 single point of a slab in our DFT code, 3 runs (66 to 162 atoms): 56 to 528 s each on 16 vCPUs (AMD EPYC, Intel Xeon).", "HSE06 band edges of RbErO₂, at listed points and over the zone, in our DFT code (4 atoms): 10 s on 16 vCPUs (AMD EPYC).", "HSE06 band edges of GeTe, at listed points and over the zone, in our DFT code (2 atoms): 11 s on 16 vCPUs (AMD EPYC).", "HSE06 band edges of GeTe over the zone, without and with spin–orbit coupling, each started from r²SCAN, in our DFT code (2 atoms): 110 s on 16 vCPUs (Intel Xeon)."]}